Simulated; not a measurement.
{"series": "Thermal ALD from Ru(Me-amd)2(CO)2 and AlH(CH3)2", "what_changes": "the film or its face", "about": "These values are gathered from the members' own records, and the series may have further members that aren't given here. A pair of members is compared in the methods that have both. The methods disagree on it if two put it in opposite orders, each by more than any stated margin, and it's otherwise too close to tell if one is within that margin. Signs are counted likewise. A percentage is null where the mean size is within the margin. Agreement between methods doesn't show that they're right.", "quantities": [{"quantity": "the lowest temperature at which one dose of the precursor by itself leaves a C atom a nm² in broken ligands, in K", "methods_and_checks": ["Our own mean-field simulations of thermal ALD on one face of the film, every 25 °C from 50 to 650 °C, with rate constants from plane-wave DFT: rev-vdW-DF2's structures and vibrations, and each functional's single points. Doses are 10 Pa of the precursor for 2 s and 100 Pa of each co-reactant for 10 s. optB88-vdW is close kin to rev-vdW-DF2, and RPBE has no dispersion, which can give a molecule a false barrier to landing. The model has only the film's own surface and buries free carbon only where a quantity says so, so it can miss the decomposition that ends a real window. It assumes that by-products never return, so that an uphill cycle can run, that a dose of Si or B limits itself, and that just one layer of a compound film can react in a cycle, and mixes freely. It also assumes that H and a co-reactant's own species don't crowd the precursor's, though in DFT's layers they do. Many windows rest on that, so a note gives rev-vdW-DF2's value with shared crowding where it differs. Each cycle has its own list of steps, whose choice can change a carbon-bearing precursor's growth hundreds of times, and decide whether there is any. A full layer can jam, since a step's products need their whole size in it, which can give a false lack of growth. Growth can be very sensitive to those sizes: making one residue 7% smaller cut one cycle's a hundredfold, and giving fragments that differ only in H their own sizes, in place of one, moved some onsets by over 200 K, in several functionals alike. Growth counts as the film's where it's near its composition, the precursor doesn't go on depositing with its residues, and no one foreign solid stays favoured, with over one atom a nm² of its foreign elements on the face, through all the doses (in unlimited growth, the precursor's) of the last cycle, or of most of the last ones where they swing. One usually is after some dose, so a real film may be impure. Growth doesn't count as self-limited where a longer dose of the precursor, or of a co-reactant with Al or Zn, was found to raise the deposit steeply, to several layers. All four functionals put every checked deposition from a halide, a carbonyl or RuO4 too far uphill, by about half of its enthalpy's mean size, so a lack of growth, or etching, may be false even where they agree. This model missed our pass mark against published processes (70% of each outcome right, and temperatures within 50 K, better than guessing their median and 75% in order). So did an earlier version, whose cases guided its changes. It ran at its own doses, on flat faces, and is fitted to no case, but wasn't built blind to any. Growth counted, self-limited or not, at any temperature that the paper tried, unless one foreign solid stayed favoured. The figures are rev-vdW-DF2's. Its new cases are too few for a pass. Of 6 processes that grew the metal, it grew it in 3, but all of those are just old cases with one more dose. In 6 that grew an oxide or a nitride, it grew no metal, but nothing else either. For 7 precursors, its temperatures of decomposition were a mean 219 K from the published ones (42% of the absolute temperature; +162 K with its sign), or 120 K (23%; +40 K) if their carbon can become graphite, against 85 K for guessing their median. Many of the published ones are only upper bounds, and one is disputed. On the old cases, which are no test of the changes, it grew the metal in 19 of the 24 that did (RPBE in 4, and rev-vdW-DF2 in 2 if every adsorbate crowds every other), and wrongly in 3 of the 11 that didn't. It was off by 78 K (16%; +58 K) in 18 lowest reported temperatures of growth, against 47 K for guessing, and by 267 K (50%; +255 K) in 8 of decomposition, or 126 K (24%; +37 K) with graphite, against 86 K. Temperatures outside 50 to 650 °C count as those ends, and without graphite 9 of the 15 precursors didn't decompose below 650 °C. Most of the processes that grew the metal burn the ligands of Ru, Rh or Ir, and none confirms the model's growth from a chloride, or of a silicide or an aluminide. The model also missed our pass mark on published processes for Co, Cu, Ni, Pt, W and four nitrides, with no silicide or aluminide among them. They were listed beforehand, but the model was then changed after runs on closely related cycles, and a few weren't calculated. In rev-vdW-DF2 it grew the metal in 13 of 15 that did (7 if every adsorbate crowds every other, and 4 in RPBE), though two of those were only a Cu precursor's own decomposition. The count stayed at 13 until more of nitrogen's steps were added, which made it 14, but that came after these results had been seen, so the gain is no test. It grew the metal in just 2 of 12 more that had been set aside as poorer tests. It grew a conducting nitride in 2 of 10 that did, and only from 450 °C. Of 28 that gave an oxide, another nitride or nothing, it wrongly grew the conductor in 11 (4 with that crowding), and nothing in 14. With O₂ or O₃ as the only co-reactant, all 12 processes of Co, Cu, Ni and W really gave oxides, but it gave the metal in 7. It was off by a mean 122 K (23% of the absolute temperature; +89 K with its sign) in 11 lowest reported temperatures of growth, most of all on the nitrides, against 79 K for guessing their median. In 11 temperatures of decomposition, many only bounds and none on Cu or Ni, it was off by 264 K (51%; +264 K), or 135 K (26%; +84 K) with graphite, against 66 K. Those figures count as 650 °C the 2 that didn't grow below that, and the 7 that didn't decompose (1 with graphite)."], "members": [{"member": "RuAl(100)", "note": "None up to 923 K in RPBE. Its outcome depends on steps whose tops weren't found. Any metal from the precursor by itself grows at this compound face's rates, though it would soon cover the face, so such growth may be false. As the precursor lands, a ligand already lets go of much of its hold on the metal, so its binding includes that, and its first barriers aren't those of the whole molecule. Whether a search finds such a form is partly chance, and can make similar precursors' binding differ by over 2 eV. The precursor's carbon has no sink in the model's main runs, so any that stays shuts the face, and limits the growth by assumption. A lack of deposition by the precursor alone, or a window's upper end, is therefore no sign that it's stable. In the other limit, if its carbon can also become graphite with no barrier, which may be too easy, the precursor alone first goes on depositing at 400 °C in rev-vdW-DF2. Only bare C atoms and chains become graphite, so any other fragments can jam the face, and delay that by over 100 K.", "rev-vdW-DF2": 523.0, "r²SCAN+rVV10": 573.0, "optB88-vdW": 548.0}, {"member": "RuAl(110)", "note": "Perhaps lower in rev-vdW-DF2, r²SCAN+rVV10, optB88-vdW and RPBE. As the precursor lands, a ligand already lets go of much of its hold on the metal, so its binding includes that, and its first barriers aren't those of the whole molecule. Whether a search finds such a form is partly chance, and can make similar precursors' binding differ by over 2 eV. The precursor's carbon has no sink in the model's main runs, so any that stays shuts the face, and limits the growth by assumption. A lack of deposition by the precursor alone, or a window's upper end, is therefore no sign that it's stable. In the other limit, if its carbon can also become graphite with no barrier, which may be too easy, the precursor alone first goes on depositing at 200 °C in rev-vdW-DF2. Only bare C atoms and chains become graphite, so any other fragments can jam the face, and delay that by over 100 K.", "rev-vdW-DF2": 323.0, "r²SCAN+rVV10": 323.0, "optB88-vdW": 323.0, "RPBE": 323.0}], "agreement": {"margin": 25.0, "all methods but RPBE": {"on_each_member's_sign": {"agree": 2, "disagree": 0}, "on_each_pair's_order": {"agree": 1, "disagree": 0}}, "all methods": {"on_each_member's_sign": {"agree": 2, "disagree": 0}, "on_each_pair's_order": {"agree": 1, "disagree": 0}}, "r²SCAN+rVV10 against rev-vdW-DF2": {"on_each_member's_sign": {"agree": 2, "disagree": 0}, "on_each_pair's_order": {"agree": 1, "disagree": 0}, "mean_difference": 25.0, "mean_absolute_difference_as_percent_of_the_mean_size": 5.9, "mean_absolute_difference_in_changes_between_members_as_percent_of_their_mean_size": 25.0}, "optB88-vdW against rev-vdW-DF2": {"on_each_member's_sign": {"agree": 2, "disagree": 0}, "on_each_pair's_order": {"agree": 1, "disagree": 0}, "mean_difference": 12.5, "mean_absolute_difference_as_percent_of_the_mean_size": 3.0, "mean_absolute_difference_in_changes_between_members_as_percent_of_their_mean_size": 12.5}}}, {"quantity": "the lowest temperature at which the precursor by itself goes on depositing if its carbon can also become graphite with no barrier, in K", "methods_and_checks": ["Our own mean-field simulations of thermal ALD on one face of the film, every 25 °C from 50 to 650 °C, with rate constants from plane-wave DFT: rev-vdW-DF2's structures and vibrations, and each functional's single points. Doses are 10 Pa of the precursor for 2 s and 100 Pa of each co-reactant for 10 s. optB88-vdW is close kin to rev-vdW-DF2, and RPBE has no dispersion, which can give a molecule a false barrier to landing. The model has only the film's own surface and buries free carbon only where a quantity says so, so it can miss the decomposition that ends a real window. It assumes that by-products never return, so that an uphill cycle can run, that a dose of Si or B limits itself, and that just one layer of a compound film can react in a cycle, and mixes freely. It also assumes that H and a co-reactant's own species don't crowd the precursor's, though in DFT's layers they do. Many windows rest on that, so a note gives rev-vdW-DF2's value with shared crowding where it differs. Each cycle has its own list of steps, whose choice can change a carbon-bearing precursor's growth hundreds of times, and decide whether there is any. A full layer can jam, since a step's products need their whole size in it, which can give a false lack of growth. Growth can be very sensitive to those sizes: making one residue 7% smaller cut one cycle's a hundredfold, and giving fragments that differ only in H their own sizes, in place of one, moved some onsets by over 200 K, in several functionals alike. Growth counts as the film's where it's near its composition, the precursor doesn't go on depositing with its residues, and no one foreign solid stays favoured, with over one atom a nm² of its foreign elements on the face, through all the doses (in unlimited growth, the precursor's) of the last cycle, or of most of the last ones where they swing. One usually is after some dose, so a real film may be impure. Growth doesn't count as self-limited where a longer dose of the precursor, or of a co-reactant with Al or Zn, was found to raise the deposit steeply, to several layers. All four functionals put every checked deposition from a halide, a carbonyl or RuO4 too far uphill, by about half of its enthalpy's mean size, so a lack of growth, or etching, may be false even where they agree. This model missed our pass mark against published processes (70% of each outcome right, and temperatures within 50 K, better than guessing their median and 75% in order). So did an earlier version, whose cases guided its changes. It ran at its own doses, on flat faces, and is fitted to no case, but wasn't built blind to any. Growth counted, self-limited or not, at any temperature that the paper tried, unless one foreign solid stayed favoured. The figures are rev-vdW-DF2's. Its new cases are too few for a pass. Of 6 processes that grew the metal, it grew it in 3, but all of those are just old cases with one more dose. In 6 that grew an oxide or a nitride, it grew no metal, but nothing else either. For 7 precursors, its temperatures of decomposition were a mean 219 K from the published ones (42% of the absolute temperature; +162 K with its sign), or 120 K (23%; +40 K) if their carbon can become graphite, against 85 K for guessing their median. Many of the published ones are only upper bounds, and one is disputed. On the old cases, which are no test of the changes, it grew the metal in 19 of the 24 that did (RPBE in 4, and rev-vdW-DF2 in 2 if every adsorbate crowds every other), and wrongly in 3 of the 11 that didn't. It was off by 78 K (16%; +58 K) in 18 lowest reported temperatures of growth, against 47 K for guessing, and by 267 K (50%; +255 K) in 8 of decomposition, or 126 K (24%; +37 K) with graphite, against 86 K. Temperatures outside 50 to 650 °C count as those ends, and without graphite 9 of the 15 precursors didn't decompose below 650 °C. Most of the processes that grew the metal burn the ligands of Ru, Rh or Ir, and none confirms the model's growth from a chloride, or of a silicide or an aluminide. The model also missed our pass mark on published processes for Co, Cu, Ni, Pt, W and four nitrides, with no silicide or aluminide among them. They were listed beforehand, but the model was then changed after runs on closely related cycles, and a few weren't calculated. In rev-vdW-DF2 it grew the metal in 13 of 15 that did (7 if every adsorbate crowds every other, and 4 in RPBE), though two of those were only a Cu precursor's own decomposition. The count stayed at 13 until more of nitrogen's steps were added, which made it 14, but that came after these results had been seen, so the gain is no test. It grew the metal in just 2 of 12 more that had been set aside as poorer tests. It grew a conducting nitride in 2 of 10 that did, and only from 450 °C. Of 28 that gave an oxide, another nitride or nothing, it wrongly grew the conductor in 11 (4 with that crowding), and nothing in 14. With O₂ or O₃ as the only co-reactant, all 12 processes of Co, Cu, Ni and W really gave oxides, but it gave the metal in 7. It was off by a mean 122 K (23% of the absolute temperature; +89 K with its sign) in 11 lowest reported temperatures of growth, most of all on the nitrides, against 79 K for guessing their median. In 11 temperatures of decomposition, many only bounds and none on Cu or Ni, it was off by 264 K (51%; +264 K), or 135 K (26%; +84 K) with graphite, against 66 K. Those figures count as 650 °C the 2 that didn't grow below that, and the 7 that didn't decompose (1 with graphite)."], "members": [{"member": "RuAl(100)", "note": "No temperature can be given in RPBE. Its outcome depends on steps whose tops weren't found. Any metal from the precursor by itself grows at this compound face's rates, though it would soon cover the face, so such growth may be false. As the precursor lands, a ligand already lets go of much of its hold on the metal, so its binding includes that, and its first barriers aren't those of the whole molecule. Whether a search finds such a form is partly chance, and can make similar precursors' binding differ by over 2 eV. The precursor's carbon has no sink in the model's main runs, so any that stays shuts the face, and limits the growth by assumption. A lack of deposition by the precursor alone, or a window's upper end, is therefore no sign that it's stable. In the other limit, if its carbon can also become graphite with no barrier, which may be too easy, the precursor alone first goes on depositing at 400 °C in rev-vdW-DF2. Only bare C atoms and chains become graphite, so any other fragments can jam the face, and delay that by over 100 K.", "rev-vdW-DF2": 673.0, "r²SCAN+rVV10": 723.0, "optB88-vdW": 698.0}, {"member": "RuAl(110)", "note": "No temperature can be given in RPBE. As the precursor lands, a ligand already lets go of much of its hold on the metal, so its binding includes that, and its first barriers aren't those of the whole molecule. Whether a search finds such a form is partly chance, and can make similar precursors' binding differ by over 2 eV. The precursor's carbon has no sink in the model's main runs, so any that stays shuts the face, and limits the growth by assumption. A lack of deposition by the precursor alone, or a window's upper end, is therefore no sign that it's stable. In the other limit, if its carbon can also become graphite with no barrier, which may be too easy, the precursor alone first goes on depositing at 200 °C in rev-vdW-DF2. Only bare C atoms and chains become graphite, so any other fragments can jam the face, and delay that by over 100 K.", "rev-vdW-DF2": 473.0, "r²SCAN+rVV10": 498.0, "optB88-vdW": 473.0}], "agreement": {"margin": 25.0, "all methods": {"on_each_member's_sign": {"agree": 2, "disagree": 0}, "on_each_pair's_order": {"agree": 1, "disagree": 0}}, "r²SCAN+rVV10 against rev-vdW-DF2": {"on_each_member's_sign": {"agree": 2, "disagree": 0}, "on_each_pair's_order": {"agree": 1, "disagree": 0}, "mean_difference": 37.5, "mean_absolute_difference_as_percent_of_the_mean_size": 6.5, "mean_absolute_difference_in_changes_between_members_as_percent_of_their_mean_size": 12.5}, "optB88-vdW against rev-vdW-DF2": {"on_each_member's_sign": {"agree": 2, "disagree": 0}, "on_each_pair's_order": {"agree": 1, "disagree": 0}, "mean_difference": 12.5, "mean_absolute_difference_as_percent_of_the_mean_size": 2.2, "mean_absolute_difference_in_changes_between_members_as_percent_of_their_mean_size": 12.5}}}, {"quantity": "the width of the film's window of self-limited growth up to 400 °C, in K (25 for each temperature in it)", "methods_and_checks": ["Our own mean-field simulations of thermal ALD on one face of the film, every 25 °C from 50 to 650 °C, with rate constants from plane-wave DFT: rev-vdW-DF2's structures and vibrations, and each functional's single points. Doses are 10 Pa of the precursor for 2 s and 100 Pa of each co-reactant for 10 s. optB88-vdW is close kin to rev-vdW-DF2, and RPBE has no dispersion, which can give a molecule a false barrier to landing. The model has only the film's own surface and buries free carbon only where a quantity says so, so it can miss the decomposition that ends a real window. It assumes that by-products never return, so that an uphill cycle can run, that a dose of Si or B limits itself, and that just one layer of a compound film can react in a cycle, and mixes freely. It also assumes that H and a co-reactant's own species don't crowd the precursor's, though in DFT's layers they do. Many windows rest on that, so a note gives rev-vdW-DF2's value with shared crowding where it differs. Each cycle has its own list of steps, whose choice can change a carbon-bearing precursor's growth hundreds of times, and decide whether there is any. A full layer can jam, since a step's products need their whole size in it, which can give a false lack of growth. Growth can be very sensitive to those sizes: making one residue 7% smaller cut one cycle's a hundredfold, and giving fragments that differ only in H their own sizes, in place of one, moved some onsets by over 200 K, in several functionals alike. Growth counts as the film's where it's near its composition, the precursor doesn't go on depositing with its residues, and no one foreign solid stays favoured, with over one atom a nm² of its foreign elements on the face, through all the doses (in unlimited growth, the precursor's) of the last cycle, or of most of the last ones where they swing. One usually is after some dose, so a real film may be impure. Growth doesn't count as self-limited where a longer dose of the precursor, or of a co-reactant with Al or Zn, was found to raise the deposit steeply, to several layers. All four functionals put every checked deposition from a halide, a carbonyl or RuO4 too far uphill, by about half of its enthalpy's mean size, so a lack of growth, or etching, may be false even where they agree. This model missed our pass mark against published processes (70% of each outcome right, and temperatures within 50 K, better than guessing their median and 75% in order). So did an earlier version, whose cases guided its changes. It ran at its own doses, on flat faces, and is fitted to no case, but wasn't built blind to any. Growth counted, self-limited or not, at any temperature that the paper tried, unless one foreign solid stayed favoured. The figures are rev-vdW-DF2's. Its new cases are too few for a pass. Of 6 processes that grew the metal, it grew it in 3, but all of those are just old cases with one more dose. In 6 that grew an oxide or a nitride, it grew no metal, but nothing else either. For 7 precursors, its temperatures of decomposition were a mean 219 K from the published ones (42% of the absolute temperature; +162 K with its sign), or 120 K (23%; +40 K) if their carbon can become graphite, against 85 K for guessing their median. Many of the published ones are only upper bounds, and one is disputed. On the old cases, which are no test of the changes, it grew the metal in 19 of the 24 that did (RPBE in 4, and rev-vdW-DF2 in 2 if every adsorbate crowds every other), and wrongly in 3 of the 11 that didn't. It was off by 78 K (16%; +58 K) in 18 lowest reported temperatures of growth, against 47 K for guessing, and by 267 K (50%; +255 K) in 8 of decomposition, or 126 K (24%; +37 K) with graphite, against 86 K. Temperatures outside 50 to 650 °C count as those ends, and without graphite 9 of the 15 precursors didn't decompose below 650 °C. Most of the processes that grew the metal burn the ligands of Ru, Rh or Ir, and none confirms the model's growth from a chloride, or of a silicide or an aluminide. The model also missed our pass mark on published processes for Co, Cu, Ni, Pt, W and four nitrides, with no silicide or aluminide among them. They were listed beforehand, but the model was then changed after runs on closely related cycles, and a few weren't calculated. In rev-vdW-DF2 it grew the metal in 13 of 15 that did (7 if every adsorbate crowds every other, and 4 in RPBE), though two of those were only a Cu precursor's own decomposition. The count stayed at 13 until more of nitrogen's steps were added, which made it 14, but that came after these results had been seen, so the gain is no test. It grew the metal in just 2 of 12 more that had been set aside as poorer tests. It grew a conducting nitride in 2 of 10 that did, and only from 450 °C. Of 28 that gave an oxide, another nitride or nothing, it wrongly grew the conductor in 11 (4 with that crowding), and nothing in 14. With O₂ or O₃ as the only co-reactant, all 12 processes of Co, Cu, Ni and W really gave oxides, but it gave the metal in 7. It was off by a mean 122 K (23% of the absolute temperature; +89 K with its sign) in 11 lowest reported temperatures of growth, most of all on the nitrides, against 79 K for guessing their median. In 11 temperatures of decomposition, many only bounds and none on Cu or Ni, it was off by 264 K (51%; +264 K), or 135 K (26%; +84 K) with graphite, against 66 K. Those figures count as 650 °C the 2 that didn't grow below that, and the 7 that didn't decompose (1 with graphite)."], "members": [{"member": "RuAl(100)", "note": "Its outcome depends on steps whose tops weren't found. Any metal from the precursor by itself grows at this compound face's rates, though it would soon cover the face, so such growth may be false. As the precursor lands, a ligand already lets go of much of its hold on the metal, so its binding includes that, and its first barriers aren't those of the whole molecule. Whether a search finds such a form is partly chance, and can make similar precursors' binding differ by over 2 eV. The precursor's carbon has no sink in the model's main runs, so any that stays shuts the face, and limits the growth by assumption. A lack of deposition by the precursor alone, or a window's upper end, is therefore no sign that it's stable. In the other limit, if its carbon can also become graphite with no barrier, which may be too easy, the precursor alone first goes on depositing at 400 °C in rev-vdW-DF2. Only bare C atoms and chains become graphite, so any other fragments can jam the face, and delay that by over 100 K. No calculated solid limits how fast AlH3 can leave, so that volatility is assumed.", "rev-vdW-DF2": 0.0, "r²SCAN+rVV10": 0.0, "optB88-vdW": 0.0, "RPBE": 0.0}, {"member": "RuAl(110)", "note": "As the precursor lands, a ligand already lets go of much of its hold on the metal, so its binding includes that, and its first barriers aren't those of the whole molecule. Whether a search finds such a form is partly chance, and can make similar precursors' binding differ by over 2 eV. The precursor's carbon has no sink in the model's main runs, so any that stays shuts the face, and limits the growth by assumption. A lack of deposition by the precursor alone, or a window's upper end, is therefore no sign that it's stable. In the other limit, if its carbon can also become graphite with no barrier, which may be too easy, the precursor alone first goes on depositing at 200 °C in rev-vdW-DF2. Only bare C atoms and chains become graphite, so any other fragments can jam the face, and delay that by over 100 K.", "rev-vdW-DF2": 0.0, "r²SCAN+rVV10": 0.0, "optB88-vdW": 0.0, "RPBE": 0.0}], "agreement": {"margin": 25.0, "all methods but RPBE": {"on_each_member's_sign": {"agree": 0, "disagree": 0, "too_close_to_tell": 2}, "on_each_pair's_order": {"agree": 0, "disagree": 0, "too_close_to_tell": 1}}, "all methods": {"on_each_member's_sign": {"agree": 0, "disagree": 0, "too_close_to_tell": 2}, "on_each_pair's_order": {"agree": 0, "disagree": 0, "too_close_to_tell": 1}}, "r²SCAN+rVV10 against rev-vdW-DF2": {"on_each_member's_sign": {"agree": 0, "disagree": 0, "too_close_to_tell": 2}, "on_each_pair's_order": {"agree": 0, "disagree": 0, "too_close_to_tell": 1}, "mean_difference": 0.0, "mean_absolute_difference_as_percent_of_the_mean_size": null, "mean_absolute_difference_in_changes_between_members_as_percent_of_their_mean_size": null}, "optB88-vdW against rev-vdW-DF2": {"on_each_member's_sign": {"agree": 0, "disagree": 0, "too_close_to_tell": 2}, "on_each_pair's_order": {"agree": 0, "disagree": 0, "too_close_to_tell": 1}, "mean_difference": 0.0, "mean_absolute_difference_as_percent_of_the_mean_size": null, "mean_absolute_difference_in_changes_between_members_as_percent_of_their_mean_size": null}, "RPBE against rev-vdW-DF2": {"on_each_member's_sign": {"agree": 0, "disagree": 0, "too_close_to_tell": 2}, "on_each_pair's_order": {"agree": 0, "disagree": 0, "too_close_to_tell": 1}, "mean_difference": 0.0, "mean_absolute_difference_as_percent_of_the_mean_size": null, "mean_absolute_difference_in_changes_between_members_as_percent_of_their_mean_size": null}}}]}